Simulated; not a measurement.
{"formula": "Fr3KCd2F9", "space_group": "P-3m1", "property": "band gap", "method": {"name": "HSE06, without phonons or spin–orbit coupling", "program": "dft", "known_error": "In our tests HSE06 and r²SCAN disagreed on which magnets are half-metals, as on Co₂MnSi and Co₂FeSi, and we have no test of one spin's gap against measurement."}, "notes": ["HSE06 exaggerates a metal's splitting of the spins, and can make a half-metal of one that really has no such gap, or no moments.", "The calculation keeps the crystal's symmetry, so it could miss a gap that needs orbitals or charges to order, or atoms to pair.", "The remaining notes are on the crystal's structure and ground state.", "Nearly all the compounds of Fr from which the hull is built are copies of like elements' compounds, so a missing competing phase is likelier than usual.", "Without a U, r²SCAN can turn an insulating oxide or halide with moments into a metal.", "r²SCAN can give a metal moments that are too large, or that the real one lacks, and can choose the wrong order."], "caution": "The crystal's structure or ground state is in some doubt; see the notes after the results.", "values": {"band_gap_eV": 0.0, "gap_of_one_spin_eV": 6.68, "sizes_of_the_largest_moments_within_atomic_spheres_μB": {"F": 0.11, "Cd": 0.1}}, "structure": {"cell": {"a": 6.511, "c": 8.044}, "sites": [["Fr", "1a", 0, 0, 0], ["Fr", "2d", "1/3", "2/3", 0.3459], ["K", "1b", 0, 0, 0.5], ["Cd", "2d", "1/3", "2/3", 0.8494], ["F", "3e", 0.5, 0, 0], ["F", "6i", 0.179, 0.821, 0.6931]], "relaxed_in": "r²SCAN", "starting_structure": "a guess, made by putting other elements into another crystal's structure, with its cell estimated from like compounds, by learned potentials and a fit to DFT's volumes"}, "ground_state": {"method": "r²SCAN", "program": "dft", "energy_above_hull_meV_per_atom": 2, "band_gap_eV": 0.0, "band_gap_with_spin_orbit_eV": 0.0, "magnetic_order": "ferromagnetic", "kind_of_order_is_decided_in_this_method": false}, "notes_on_the_results": {"notes": ["It is a half-metal in HSE06: the majority spin has a gap of 6.68 eV, with the Fermi level about 0.8 eV above the gap's lower edge.", "In r²SCAN it is a half-metal too.", "The remaining notes are on the crystal's structure and ground state.", "The magnetic order is undecided, since a rougher run with opposed spins, which are slight within the atomic spheres, ended near or below parallel spins and wasn't followed up.", "The ground state's Fermi level lies about 0.2 eV below a gap of about 4.9 eV, with 1 hole between them for every 15 atoms."]}, "run_times": {"this_property": ["HSE06 single point with band energies (15 atoms, 36 k-points, bands at 6 k-points, spin-polarised): 52 s on 32 vCPUs (Intel Xeon)."]}}